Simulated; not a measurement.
{"series": "Adsorption of HfCl4 on H-ended Ge", "what_changes": "the face", "about": "These values are gathered from the members' own records, and the series may have further members that aren't given here. A pair of members is compared in the methods that have both. The methods disagree on it if two put it in opposite orders, each by more than any stated margin, and it's otherwise too close to tell if one is within that margin. Signs are counted likewise. A percentage is null where the mean size is within the margin. Agreement between methods doesn't show that they're right.", "quantities": [{"quantity": "adsorption energy, in eV", "methods_and_checks": ["Plane-wave PAW DFT, with one adsorbate in a periodic slab's cell. A learned potential proposed the poses, r²SCAN+rVV10 relaxed the best, and the other functionals took its lowest structure, which they relaxed again on metals and left as it was elsewhere, so another form may be lower in them. Each value is for the lowest structure found in which the adsorbate stays whole, counted from the clean slab and the free adsorbate, and is negative for binding. A member that reacted in every start, or in effect in its lowest structure, is missing. Reactions weren't searched for and no barrier was calculated, so a member with no remark on a lower product may be only metastable too. Members can also differ in their cell, as each one's coverage shows, and unlike surfaces in their slab's thickness and in how fully they're ended."], "members": [{"member": "Ge(100)-(2×1), with one H on each dimer atom", "note": "0.8 per nm²; Hf bonded to the surface's H at 2.32 Å; its class is unchecked against measurements", "r²SCAN+rVV10": -0.56, "rev-vdW-DF2": -0.46, "RPBE-D3": -0.53, "HSE06-D3": -0.8, "ωB97M-V": -0.68}, {"member": "Ge(110), with one H on each top Ge atom", "note": "0.7 per nm²; no bond to the surface; its class is unchecked against measurements", "r²SCAN+rVV10": -0.39, "rev-vdW-DF2": -0.35, "RPBE-D3": -0.42, "HSE06-D3": -0.56, "ωB97M-V": -0.46}, {"member": "Ge(111), with one H on each top Ge atom", "note": "0.8 per nm²; Hf bonded to the surface's H at 2.35 Å; its class is unchecked against measurements", "r²SCAN+rVV10": -0.42, "rev-vdW-DF2": -0.37, "RPBE-D3": -0.44, "HSE06-D3": -0.65, "ωB97M-V": -0.48}], "agreement": {"margin": 0.05, "all methods": {"on_each_member's_sign": {"agree": 3, "disagree": 0}, "on_each_pair's_order": {"agree": 2, "disagree": 0, "too_close_to_tell": 1}}, "rev-vdW-DF2 against r²SCAN+rVV10": {"on_each_member's_sign": {"agree": 3, "disagree": 0}, "on_each_pair's_order": {"agree": 2, "disagree": 0, "too_close_to_tell": 1}, "mean_difference": 0.0633, "mean_absolute_difference_as_percent_of_the_mean_size": 13.9, "mean_absolute_difference_in_changes_between_members_as_percent_of_their_mean_size": 35.3}, "RPBE-D3 against r²SCAN+rVV10": {"on_each_member's_sign": {"agree": 3, "disagree": 0}, "on_each_pair's_order": {"agree": 2, "disagree": 0, "too_close_to_tell": 1}, "mean_difference": -0.00667, "mean_absolute_difference_as_percent_of_the_mean_size": 5.8, "mean_absolute_difference_in_changes_between_members_as_percent_of_their_mean_size": 35.3}, "HSE06-D3 against r²SCAN+rVV10": {"on_each_member's_sign": {"agree": 3, "disagree": 0}, "on_each_pair's_order": {"agree": 2, "disagree": 0, "too_close_to_tell": 1}, "mean_difference": -0.213, "mean_absolute_difference_as_percent_of_the_mean_size": 46.7, "mean_absolute_difference_in_changes_between_members_as_percent_of_their_mean_size": 41.2}, "ωB97M-V against r²SCAN+rVV10": {"on_each_member's_sign": {"agree": 3, "disagree": 0}, "on_each_pair's_order": {"agree": 2, "disagree": 0, "too_close_to_tell": 1}, "mean_difference": -0.0833, "mean_absolute_difference_as_percent_of_the_mean_size": 18.2, "mean_absolute_difference_in_changes_between_members_as_percent_of_their_mean_size": 35.3}}}]}